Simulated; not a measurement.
{"material": "amorphous Ge₂₈Ga₇Te₆₅", "family": "chalcogenide glasses", "design": {"Ge": 28, "As": 0, "Sb": 0, "Si": 0, "Ga": 7, "chalcogens": {"Te": 100}}, "nominal_atomic_percent": {"Ge": 28, "Ga": 7, "Te": 65.0}, "method": "One small cell of this glass, which a learned potential quenched from the melt. r²SCAN-D3 in the DFT code relaxed the atoms without spin, in a cell whose volume the potential had set, and HSE06 was run on the result. A gap lies between a cell's highest filled and lowest empty levels at Γ. The gap without tail states leaves about four orbitals per hundred atoms out of each band. The formation energy is from the elements' crystals, with no correction. The quench is many orders of magnitude faster than any real melt's, and the glass has no hydrogen or pores, so a deposited film may be denser or lighter. This composition may crystallise or unmix when it is really melted. In tests r²SCAN-D3 lowered the potential's resting cells by 20 to 75 meV/atom, so the potential's structures are approximate.", "check_against_measurements": "None of these values has been checked against measurements.", "atoms_in_the_cell": {"Ga": 6, "Ge": 23, "Te": 53}, "shows_crystalline_order": false, "formation_energy_ev_per_atom": 0.003, "r2scan_gap_ev": 0.434, "r2scan_gap_without_tail_states_ev": 0.861, "hse06_gap_ev": 0.668, "hse06_gap_without_tail_states_ev": 1.176, "relaxation": {"converged": true, "steps": 24, "energy_change_ev": -2.288, "largest_force_left_ev_per_angstrom": 0.04}, "structure_from_the_learned_potential": {"cubic_cell_side_angstrom": 14.03, "positions_angstrom": {"Ga": [[3.394, 8.954, 9.307], [6.492, 11.524, 8.393], [5.271, 1.109, 8.367], [12.175, 11.007, 5.385], [13.638, 7.628, 13.917], [8.263, 0.857, 1.438]], "Ge": [[4.112, 2.223, 4.878], [6.054, 4.639, 6.759], [4.77, 8.776, 2.872], [7.22, 4.981, 12.025], [13.982, 10.082, 10.856], [1.826, 11.657, 0.945], [11.085, 7.806, 3.902], [13.942, 7.737, 10.073], [4.211, 1.182, 1.376], [3.189, 5.385, 4.176], [1.545, 1.859, 9.306], [9.942, 11.716, 10.956], [6.893, 8.675, 11.151], [3.787, 5.082, 7.935], [7.688, 9.177, 0.332], [12.71, 0.133, 10.811], [9.25, 1.175, 11.87], [13.144, 5.09, 2.644], [9.205, 4.543, 8.387], [1.226, 7.815, 1.756], [0.218, 1.706, 0.95], [0.769, 9.007, 4.099], [12.723, 4.661, 11.192]], "Te": [[11.602, 6.693, 9.812], [8.671, 7.333, 12.617], [9.629, 10.936, 0.575], [2.452, 11.691, 3.59], [7.646, 6.564, 7.466], [12.934, 10.012, 13.209], [8.036, 10.262, 5.032], [2.203, 1.539, 2.999], [5.753, 4.646, 4.087], [7.389, 2.41, 7.374], [12.383, 11.739, 9.529], [2.14, 3.866, 6.101], [2.457, 10.71, 11.014], [13.675, 13.197, 1.554], [1.752, 5.169, 1.886], [3.378, 8.738, 0.635], [13.826, 3.773, 8.758], [1.172, 13.771, 7.71], [10.42, 9.166, 6.25], [10.823, 4.103, 6.2], [9.646, 3.097, 1.573], [6.176, 0.787, 3.072], [3.483, 7.836, 5.031], [5.928, 10.425, 12.819], [4.326, 3.313, 13.879], [1.065, 0.797, 11.628], [11.665, 1.797, 9.032], [4.064, 13.977, 6.35], [0.938, 6.268, 12.042], [0.399, 10.399, 6.488], [8.408, 9.907, 9.348], [7.179, 0.362, 13.152], [6.832, 4.213, 0.572], [11.373, 13.464, 5.72], [12.297, 2.534, 2.871], [9.589, 3.739, 11.624], [13.341, 6.623, 4.881], [7.902, 12.625, 6.426], [7.138, 7.737, 2.469], [4.92, 7.124, 10.412], [9.181, 13.982, 9.544], [11.357, 0.166, 13.057], [11.623, 6.267, 0.81], [9.543, 12.851, 2.543], [3.789, 13.167, 13.877], [12.528, 10.198, 2.893], [5.608, 13.24, 10.131], [1.557, 7.428, 8.089], [5.193, 11.249, 3.558], [3.928, 2.999, 9.705], [9.373, 5.518, 4.385], [13.787, 0.76, 5.496], [4.477, 10.275, 7.33]]}}, "structure_relaxed_by_dft": {"cubic_cell_side_angstrom": 14.03, "positions_angstrom": {"Ga": [[3.317, 9.093, 9.222], [6.38, 11.625, 8.343], [5.041, 1.192, 8.607], [12.363, 11.142, 5.478], [13.527, 7.834, 0.063], [8.441, 0.466, 1.379]], "Ge": [[4.174, 2.21, 5.085], [5.966, 4.626, 6.704], [4.691, 8.781, 2.843], [7.079, 5.204, 12.191], [13.933, 10.267, 10.893], [1.956, 11.72, 1.074], [11.046, 8.035, 3.856], [13.768, 7.93, 10.109], [4.51, 1.141, 1.461], [3.168, 5.371, 4.064], [1.534, 2.061, 9.109], [9.716, 11.936, 11.094], [6.691, 8.937, 11.316], [3.781, 5.288, 7.901], [7.59, 9.179, 0.587], [12.757, 0.243, 10.784], [9.228, 1.244, 11.697], [12.557, 4.93, 2.842], [9.037, 3.809, 8.113], [1.089, 7.775, 1.933], [0.733, 1.632, 0.722], [0.577, 8.689, 4.231], [12.62, 4.962, 11.584]], "Te": [[11.42, 6.886, 10.033], [8.548, 7.556, 12.63], [9.755, 10.638, 0.516], [2.827, 11.757, 3.608], [7.92, 6.149, 7.437], [12.987, 10.257, 13.276], [8.32, 10.02, 5.448], [2.548, 1.779, 2.992], [5.751, 4.616, 4.004], [7.015, 2.132, 7.068], [12.225, 11.861, 9.603], [2.188, 3.914, 6.052], [2.313, 11.131, 10.556], [13.749, 13.333, 1.373], [1.545, 5.201, 1.989], [3.199, 8.679, 0.692], [13.742, 4.03, 9.21], [0.999, 13.419, 7.501], [10.753, 9.34, 6.588], [10.59, 3.197, 5.915], [9.765, 2.888, 1.077], [6.43, 0.686, 3.117], [3.392, 7.8, 4.959], [5.808, 10.49, 13.227], [4.906, 3.065, 13.729], [1.152, 0.725, 11.442], [11.798, 1.919, 9.008], [3.659, 13.988, 6.616], [0.837, 6.609, 12.112], [0.731, 10.718, 6.465], [8.244, 10.048, 9.494], [7.419, 0.016, 13.053], [7.099, 4.308, 0.772], [11.411, 13.543, 5.77], [12.619, 2.051, 2.397], [9.342, 3.874, 11.392], [13.096, 6.543, 5.01], [7.873, 12.583, 6.366], [6.995, 7.535, 2.559], [4.776, 7.353, 10.614], [9.252, 0.066, 9.374], [11.362, 0.444, 12.972], [11.388, 6.608, 1.044], [9.733, 12.508, 2.497], [3.677, 13.393, 13.834], [12.554, 10.161, 3.035], [5.523, 13.256, 10.193], [1.429, 7.48, 8.2], [5.5, 11.227, 3.132], [3.914, 3.299, 9.784], [9.752, 4.522, 3.717], [13.859, 0.682, 5.259], [4.717, 9.994, 7.231]]}}, "run_times": ["a learned potential's quench at 0.5 K/ps in LAMMPS, 4 melts to a run, 4 runs (400 atoms): 5,594 to 6,719 s each on 4 vCPUs (AMD EPYC).", "a learned potential's quench of 6 small cells in LAMMPS (80 atoms): 360 s on 4 vCPUs (AMD EPYC).", "r²SCAN-D3 relaxation, 6 runs (79 to 83 atoms): 107 to 423 s each on 16 vCPUs (AMD EPYC, Intel Xeon).", "r²SCAN-D3 single point, 6 runs (79 to 83 atoms): 11 to 29 s each on 16 vCPUs (AMD EPYC, Intel Xeon).", "HSE06 single point, 6 runs (79 to 83 atoms): 29 to 108 s each on 16 vCPUs (AMD EPYC, Intel Xeon)."]}